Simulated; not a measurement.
{"property": "nucleation of a metal on a surface: a small cluster, flat against heaped", "metal": "Au", "atoms": 5, "substrate": "bare RuAl(110)", "series": ["Au clusters on bare RuAl(110), by the number of atoms", "Clusters of 5 atoms on bare RuAl(110), by the metal", "Clusters of 5 Au atoms, by the substrate"], "slab": "The slab was cut from the bulk crystal, with 4 atomic layers. The lowest 2 are held at the bulk's places. Its cell has 64 atoms. In r²SCAN+rVV10 this slab is slightly lower with weak magnetic moments, which may be an artefact of the functional.", "method": "Plane-wave PAW DFT, with a dipole correction, a 3×3 k-mesh and 0.15 eV of Gaussian smearing, from which the energies are extrapolated to none. PBEsol (cutoff 420 eV) chose the structures. r²SCAN+rVV10 (450 eV) and RPBE (420 eV) relaxed those again wherever they give a value, with no wider search. All are on r²SCAN+rVV10's lattice. In the DFT code each final energy had a search for lower electronic states with collinear spins, which doesn't try every magnetic order. There is no spin–orbit, zero-point or thermal term, and no vibrations were calculated. The free atom is in each method's lowest state, which needn't be the real atom's.", "search": "The learned potentials PET-MAD-S v1.6.0 and PET-OMat-S v1.0.0 (with D3) and a third one relaxed 530 random, grown and altered starts, and any that split or came within 4.3 Å of its periodic image was dropped. PBEsol at 420 eV on a 2×2 k-mesh shifted off Γ began to relax 22 of their low structures, and went on with 5, of which 3 had the full settings. A potential also chose some of the relaxations' steps, but every structure here ends on DFT's own forces (at most 0.06 eV/Å, or 0.08 in the other relaxed methods). In r²SCAN+rVV10 the lone adatom is a lower one, at another site or spin than the one that is printed, from a separate search for its diffusion in the same cell. The clusters had no such search, so that is left out of the agreement on the binding's sign.", "definitions": "A cluster is heaped if an atom sits on top of others, or stands over 1.2 Å above one and clearly further from the slab, so an upright one counts. Any other is called flat, and can be tilted, puckered or even three-dimensional. Either may be a saddle. One under which a bond of the slab has parted counts apart, as reacted. Reactions, alloying and defects weren't searched for. But for their difference, the energies are of the lower of flat and heaped, and a positive binding is a gain.", "known_errors": "This method missed our own marks against measurements. In r²SCAN+rVV10, dimers' binding on metals had a median error of 47% (0.09 eV; always guessing the measured median gives 34%), too strong in 6 of 14, with the right sign in 10 of 11 changes over 0.1 eV. Lone atoms' binding, nearly all on metals, had a median error of 26% (0.53 eV; always guessing the measured median gives 15%), too strong in 21 of 26, with the right sign in 48 of 62 changes over 0.1 eV. Whether the flat cluster of six is the lower gave the observed wetting in 50 of 59 pairs, and wrongly said 'wets' in 9 and 'does not wet' in 0, while guessing that metals alone are wetted gets 50. No nitride, silica or passivated face was among these. A search of twice the effort from another seed, on 25 random pairs of this sort, ended over 0.1 eV lower for 8 of 129 structures and as much higher for 1 (by at most 1.2 eV, or 11% of that one's binding against free atoms). It found 6 forms that the first hadn't, and missed 3. With a denser mesh (and a metal one layer thicker) or a wider sheet, the binding per atom of 12 clusters of four against free atoms moved by at most 0.09 eV (2%). Heaped less flat moved by at most 0.11 eV (10% of its mean size), but for one case whose new search missed the lowest heap, by 2.0 eV.", "doubts": ["Some of these results are doubtful; see the notes after them."], "energies_eV": {"heaped less flat, for the whole cluster (positive if flat is lower)": {"PBEsol": 0.29, "r²SCAN+rVV10": 0.39, "RPBE": 0.16}, "binding per atom, against lone adatoms": {"PBEsol": 0.25, "r²SCAN+rVV10": 0.21, "RPBE": 0.07}, "binding of the last atom, against a lone adatom": {"PBEsol": 0.29, "r²SCAN+rVV10": 0.33, "RPBE": 0.05}, "energy per atom over the bulk metal": {"PBEsol": -0.13, "r²SCAN+rVV10": -0.07, "RPBE": -0.29}, "binding per atom, against free atoms": {"PBEsol": 3.86, "r²SCAN+rVV10": 3.88, "RPBE": 2.75}, "binding against two clusters, of 3 and 2 atoms": {"PBEsol": 0.54, "r²SCAN+rVV10": 0.58, "RPBE": 0.08}}, "agreement_on_the_sign": {"heaped less flat, for the whole cluster (positive if flat is lower)": "all 3 methods agree", "binding per atom, against lone adatoms": "all 2 methods agree"}, "structures_in_PBEsol": {"surface_cell_ang": [[11.91, 0.0], [-5.95, 8.42]], "flat": {"shape": "planar", "raised_atoms": 0, "distances_between_neighbours_ang": [2.77, 2.78, 2.85, 2.86, 2.93, 2.93], "each_atom's_nearest_in_the_slab_ang": ["Al 2.53, Ru 2.66, Ru 2.72", "Al 2.64, Ru 2.68, Ru 2.76", "Al 2.64, Ru 2.68, Ru 2.76", "Al 2.53, Ru 2.66, Ru 2.72", "Al 2.53, Al 2.53, Ru 2.68, Ru 2.90"], "heights_over_the_clean_slab's_highest_atom_but_H_ang": [2.09, 2.14, 2.14, 2.09, 1.9], "largest_move_of_a_slab_atom_but_H_ang": 0.13, "bader_charge_e": -2.3, "atoms'_Hirshfeld_moments_muB": [0.0, 0.0, 0.0, 0.0, 0.0], "moment_of_the_cell_muB": 0.0, "work_function_eV": 4.72, "binding_within_the_cluster_lifted_off_and_frozen_eV": 8.48, "binding_of_that_frozen_cluster_to_the_slab_eV": 10.85, "distance_to_its_periodic_image_ang": 5.5, "atoms_from_its_middle_ang": ["Au 1.43 -2.17 0.02", "Au 1.43 0.60 0.07", "Au -1.43 0.60 0.07", "Au -1.43 -2.18 0.02", "Au 0.00 3.15 -0.17"], "nearest_slab_atoms_ang": ["Al 1.61 3.33 -2.11", "Al -1.62 3.33 -2.11", "Al -1.51 -0.85 -2.14", "Al 1.50 -0.85 -2.14", "Ru 0.00 -3.08 -2.04", "Ru 0.00 1.29 -2.09", "Ru -2.95 -3.00 -2.07", "Ru 2.95 -3.01 -2.07", "Ru 3.06 1.20 -2.08", "Ru -3.06 1.20 -2.08", "Ru 0.00 5.34 -2.07"]}, "heaped": {"shape": "three-dimensional", "raised_atoms": 1, "distances_between_neighbours_ang": [2.72, 2.72, 2.72, 2.72, 2.87, 2.87, 2.99, 2.99], "each_atom's_nearest_in_the_slab_ang": ["Al 2.58, Ru 2.67, Ru 2.68", "Al 4.19", "Al 2.58, Ru 2.67, Ru 2.68", "Al 2.58, Ru 2.67, Ru 2.68", "Al 2.58, Ru 2.67, Ru 2.68"], "heights_over_the_clean_slab's_highest_atom_but_H_ang": [2.09, 3.86, 2.09, 2.09, 2.09], "largest_move_of_a_slab_atom_but_H_ang": 0.09, "bader_charge_e": -1.75, "atoms'_Hirshfeld_moments_muB": [0.0, 0.0, 0.0, 0.0, 0.0], "moment_of_the_cell_muB": 0.0, "work_function_eV": 4.85, "binding_within_the_cluster_lifted_off_and_frozen_eV": 8.44, "binding_of_that_frozen_cluster_to_the_slab_eV": 10.59, "distance_to_its_periodic_image_ang": 6.3, "atoms_from_its_middle_ang": ["Au -1.50 -1.43 -0.35", "Au 0.00 0.00 1.41", "Au 1.50 -1.43 -0.35", "Au -1.50 1.43 -0.35", "Au 1.50 1.43 -0.35"], "nearest_slab_atoms_ang": ["Al 1.51 0.00 -2.49", "Al -1.51 0.00 -2.49", "Ru -3.00 2.13 -2.44", "Ru 3.00 -2.13 -2.44", "Ru -3.00 -2.13 -2.44", "Ru 3.00 2.13 -2.44", "Ru 0.00 -2.19 -2.44", "Ru 0.00 2.19 -2.44"]}}, "lone_adatom": {"binding_against_the_free_atom_eV": {"PBEsol": 3.62, "r²SCAN+rVV10": 3.67, "RPBE": 2.68}, "in_PBEsol": {"each_atom's_nearest_in_the_slab_ang": ["Al 2.57, Ru 2.63, Ru 2.63"], "heights_over_the_clean_slab's_highest_atom_but_H_ang": [2.08], "largest_move_of_a_slab_atom_but_H_ang": 0.08, "bader_charge_e": -0.52, "atoms'_Hirshfeld_moments_muB": [0.0], "moment_of_the_cell_muB": 0.0, "work_function_eV": 4.69}}, "free_atom's_unpaired_electrons": {"PBEsol": 1.0, "r²SCAN+rVV10": 1.0, "RPBE": 1.0}, "bulk_metal_cohesive_energy_eV": {"PBEsol": 3.73, "r²SCAN+rVV10": 3.82, "RPBE": 2.46}, "clean_slab_in_PBEsol": {"work_function_eV": 4.78}, "other_runs": "Those of the lone adatom, the clean slab and the other references are in this pair's record of two atoms, and each smaller cluster's in its own.", "notes_on_the_results": {"doubts": ["With 4 Au a learned potential gave a lower structure that came too near its periodic image, such as an endless chain, so a larger cell may hold a lower and longer shape.", "The program questioned the state or energy of the lone adatom in r²SCAN+rVV10 (lower_energy_magnetic_state), the flat cluster of 4 in r²SCAN+rVV10 (lower_energy_magnetic_state), the heaped cluster of 4 in r²SCAN+rVV10 (lower_energy_magnetic_state), the flat cluster in r²SCAN+rVV10 (lower_energy_magnetic_state) and the clean slab in r²SCAN+rVV10 (lower_energy_magnetic_state).", "The clean slab is magnetic in r²SCAN+rVV10, which may be an artefact, and the energies there include whatever of that magnetism the metal quenches."]}, "run_times": ["relaxations with a learned potential, and not DFT, 5 runs (69 atoms): 1 to 12 s each on one shared H100.", "search for a cluster's structures on the learned potential PET-MAD-S v1.6.0 (69 atoms): 192 s on 8 vCPUs (Intel Xeon).", "search for a cluster's structures on the learned potential PET-OMat-S v1.0.0 (69 atoms): 260 s on 8 vCPUs (Intel Xeon).", "PBEsol points of a first look at a cluster, in the DFT code, 9 runs (69 atoms): 9 to 10 s each on one H100.", "PBEsol points of a first look at a cluster (first steps chosen on PET-MAD-S v1.6.0, corrected to them), in the DFT code, 6 runs (69 atoms): 18 to 25 s each on one H100.", "PBEsol points of a first look at a cluster (first steps chosen on PET-OMat-S v1.0.0, corrected to them), in the DFT code, 7 runs (69 atoms): 15 to 22 s each on one H100.", "PBEsol points that relax a cluster, with the search for lower states (first steps chosen on PET-MAD-S v1.6.0, corrected to them), in the DFT code (69 atoms): 25 s on one H100.", "PBEsol points that relax a cluster, with the search for lower states, in the DFT code (69 atoms): 18 s on one H100.", "PBEsol points that relax a cluster, with the search for lower states (first steps chosen on PET-OMat-S v1.0.0, corrected to them), in the DFT code (69 atoms): 24 s on one H100.", "r²SCAN+rVV10 points that relax a cluster, with the search for lower states (first steps chosen on PET-MAD-S v1.6.0, corrected to them), in the DFT code (69 atoms): 40 s on one H100.", "RPBE points that relax a cluster, with the search for lower states (first steps chosen on PET-MAD-S v1.6.0, corrected to them), in the DFT code (69 atoms): 28 s on one H100.", "PBEsol single points of a cluster lifted off its slab, with the search for lower states, in the DFT code, 2 runs (5 atoms): 9 s each on one H100.", "r²SCAN+rVV10 points that relax a cluster, with the search for lower states (first steps chosen on PET-OMat-S v1.0.0, corrected to them), in the DFT code (69 atoms): 34 s on one H100.", "RPBE points that relax a cluster, with the search for lower states (first steps chosen on PET-OMat-S v1.0.0, corrected to them), in the DFT code (69 atoms): 24 s on one H100."]}